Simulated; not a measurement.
{"subject": "Segregation of C to the Σ17 (530)[001] symmetric tilt boundary of Mo (bcc)", "series": ["Guests at the Σ17 (530)[001] symmetric tilt boundary of Mo (bcc), in which the guest changes", "C at the grain boundaries of Mo (bcc), in which the boundary changes", "C at the Σ17 (530)[001] symmetric tilt boundary of bcc metals, in which the host changes"], "method": "Plane-wave PAW r²SCAN, at a cutoff of 450 eV, with no spin–orbit coupling, zero-point energy or entropy. The periodic cell has 144 sites and one guest for every 0.87 nm² of the boundary, 9.5 Å from its images. Its size is fixed, and its second boundary, whose atoms are held, is 13.2 Å away. The learned potential PET-MAD proposed forms at the boundary from 148 starts. r²SCAN relaxed 18 of those forms, mostly the likeliest to be lowest. The perfect crystal, in a cell of 128 sites, was searched likewise. The starts had the guest both on sites and in holes, and an atom that it replaces goes to the perfect crystal. A guest beside a vacancy wasn't tried, and a large one may lie lower there. Relaxations ran to 0.015 eV/Å, looser than the program's default, on 4 k-points with a Gaussian smearing of 0.25 eV. Each energy is a single point on 25 k-points, at a smearing of 0.15 eV, with a search for lower electronic states, extrapolated to no smearing. In those the program solves a few k-points and interpolates to the rest, which isn't its default, and the search's trials take a coarser mesh. The other cells' meshes are about as dense. The other methods are such single points on r²SCAN's lowest structures, scaled to their own volume of Mo: PBEsol (390 eV, lengths × 0.9932) and RPBE (390 eV, lengths × 1.008). Neighbours are an element's atoms up to 1.25 times as far as its nearest. A segregation energy is a form's energy less that of the guest's lowest form in the perfect crystal, so a negative one means that the boundary binds it. Whether the guest would dissolve or precipitate isn't tested.", "known_errors": "In our tests on 14 cases in metals, twice the area moved the lowest segregation energy by 0.04 eV on average (6% of the mean size, and at most 0.20 eV), and the change in the work of separation by 0.05 eV on average (5% of the mean size, and at most 0.39 eV). Harder searches on other potentials found a form over 0.05 eV lower, in the bulk or at the boundary, in none of 40 random cases, and on the faces in 1 of 40.", "lab_check": "This sort missed its lab check, of segregation energies in metals. Differences between guests' enthalpies in one metal were off by 0.43 eV, or 139% of their measured size. The median of three of our higher-energy boundaries stood for a polycrystal. Ours is the lowest site's energy at 0 K, while a measurement is made hot, and averages over many sites.", "clean_boundary": {"method": "r²SCAN", "crystal": "bcc", "sigma": 17, "disorientation_deg": 28.07, "energy_J_m2": 2.053, "excess_volume_A": 0.22, "work_of_separation_J_m2": 4.55, "roomiest_hole_radius_A": 2.0, "roomiest_hole_radius_in_the_bulk_A": 1.76, "repeat_in_coincidence_cells": 1, "found_by": "A search of 2,924 trials on interatomic potentials, ranked by the learned PET-MAD, varied the grains' slide, the boundary's number of atoms and its repeat, at the crystal's composition. r²SCAN relaxed the lowest candidates, and this is the lowest of those that ended soundly, or the simplest that ties with it."}, "in_the_perfect_crystal": [{"form": "interstitial", "r²SCAN": {"nearest_site_of_the_clean_cell_A": 1.58, "guest_to_neighbours_A": {"Mo": [1.94, 1.94, 2.18, 2.18, 2.18, 2.18]}, "guest_Voronoi_volume_A3": 9.2, "largest_move_of_the_host_A": 0.37, "guest_Bader_charge_e": -1.55}}, {"form": "in place of Mo", "r²SCAN": {"site_without_the_guest": {"neighbours": "14 Mo at a mean 2.91 Å", "Voronoi_volume_A3": 15.6}, "guest_off_that_site_A": 1.31, "guest_to_neighbours_A": {"Mo": [2.12, 2.12, 2.12, 2.12, 2.12]}, "guest_Voronoi_volume_A3": 13.0, "largest_move_of_the_host_A": 0.28, "guest_Bader_charge_e": -1.35, "above_the_lowest_eV": 1.39}}], "at_the_boundary": [{"form": "interstitial, 0.5 Å from the plane", "such_places_per_nm2": 6.91, "r²SCAN": {"nearest_site_of_the_clean_cell_A": 1.79, "guest_to_neighbours_A": {"Mo": [2.13, 2.15, 2.16, 2.18, 2.36, 2.38, 2.63]}, "guest_Voronoi_volume_A3": 10.5, "largest_move_of_the_host_A": 0.36, "guest_Bader_charge_e": -1.47, "segregation_energy_eV": -2.28}}, {"form": "interstitial, 1.6 Å from the plane", "such_places_per_nm2": 6.91, "r²SCAN": {"nearest_site_of_the_clean_cell_A": 1.47, "guest_to_neighbours_A": {"Mo": [2.04, 2.08, 2.09, 2.11, 2.21, 2.23]}, "guest_Voronoi_volume_A3": 10.0, "largest_move_of_the_host_A": 0.6, "guest_Bader_charge_e": -1.54, "segregation_energy_eV": -1.86}}, {"form": "interstitial, 2.7 Å from the plane", "such_places_per_nm2": 6.91, "r²SCAN": {"nearest_site_of_the_clean_cell_A": 1.23, "guest_to_neighbours_A": {"Mo": [2.06, 2.09, 2.1, 2.1, 2.2, 2.21]}, "guest_Voronoi_volume_A3": 10.0, "largest_move_of_the_host_A": 0.9, "guest_Bader_charge_e": -1.53, "segregation_energy_eV": -1.71}}, {"form": "interstitial, 2.1 Å from the plane", "such_places_per_nm2": 6.91, "r²SCAN": {"nearest_site_of_the_clean_cell_A": 1.62, "guest_to_neighbours_A": {"Mo": [2.07, 2.09, 2.12, 2.13, 2.18, 2.26]}, "guest_Voronoi_volume_A3": 10.1, "largest_move_of_the_host_A": 0.52, "guest_Bader_charge_e": -1.52, "segregation_energy_eV": -1.69}}, {"form": "interstitial, 0.6 Å from the plane", "such_places_per_nm2": 6.91, "r²SCAN": {"nearest_site_of_the_clean_cell_A": 1.61, "guest_to_neighbours_A": {"Mo": [2.01, 2.05, 2.09, 2.1, 2.22, 2.26]}, "guest_Voronoi_volume_A3": 9.9, "largest_move_of_the_host_A": 0.4, "guest_Bader_charge_e": -1.54, "segregation_energy_eV": -1.5}}, {"form": "interstitial, on the plane", "such_places_per_nm2": 6.91, "r²SCAN": {"nearest_site_of_the_clean_cell_A": 1.69, "guest_to_neighbours_A": {"Mo": [2.08, 2.1, 2.18, 2.24, 2.3, 2.36]}, "guest_Voronoi_volume_A3": 11.3, "largest_move_of_the_host_A": 0.45, "guest_Bader_charge_e": -1.39, "segregation_energy_eV": -1.38}}, {"form": "interstitial, 3.1 Å from the plane", "such_places_per_nm2": 6.91, "r²SCAN": {"nearest_site_of_the_clean_cell_A": 1.43, "guest_to_neighbours_A": {"Mo": [2.07, 2.08, 2.15, 2.15, 2.17, 2.22]}, "guest_Voronoi_volume_A3": 10.2, "largest_move_of_the_host_A": 0.9, "guest_Bader_charge_e": -1.51, "segregation_energy_eV": -1.33}}, {"form": "interstitial, 0.5 Å from the plane", "such_places_per_nm2": 6.91, "r²SCAN": {"nearest_site_of_the_clean_cell_A": 1.52, "guest_to_neighbours_A": {"Mo": [2.0, 2.0, 2.26, 2.3, 2.31, 2.38]}, "guest_Voronoi_volume_A3": 11.2, "largest_move_of_the_host_A": 0.5, "guest_Bader_charge_e": -1.37, "segregation_energy_eV": -1.32}}, {"form": "interstitial, 1.1 Å from the plane", "such_places_per_nm2": 6.91, "r²SCAN": {"nearest_site_of_the_clean_cell_A": 1.6, "guest_to_neighbours_A": {"Mo": [2.03, 2.07, 2.09, 2.12, 2.17]}, "guest_Voronoi_volume_A3": 11.3, "largest_move_of_the_host_A": 0.6, "guest_Bader_charge_e": -1.39, "segregation_energy_eV": -1.27}}, {"form": "interstitial, 2.2 Å from the plane", "such_places_per_nm2": 6.91, "r²SCAN": {"nearest_site_of_the_clean_cell_A": 1.42, "guest_to_neighbours_A": {"Mo": [2.05, 2.06, 2.07, 2.11, 2.13]}, "guest_Voronoi_volume_A3": 11.3, "largest_move_of_the_host_A": 0.95, "guest_Bader_charge_e": -1.39, "segregation_energy_eV": -1.12}}, {"form": "interstitial, 0.4 Å from the plane", "such_places_per_nm2": 6.91, "r²SCAN": {"nearest_site_of_the_clean_cell_A": 1.54, "guest_to_neighbours_A": {"Mo": [2.01, 2.02, 2.07, 2.12, 2.19, 2.44]}, "guest_Voronoi_volume_A3": 10.1, "largest_move_of_the_host_A": 0.5, "guest_Bader_charge_e": -1.5, "segregation_energy_eV": -1.04}}, {"form": "off its site, 0.5 Å from the plane, with one Mo site left empty 1.8 Å away", "such_places_per_nm2": 6.91, "r²SCAN": {"site_without_the_guest": {"neighbours": "8 Mo at a mean 2.73 Å", "Voronoi_volume_A3": 15.9}, "guest_off_that_site_A": 1.8, "guest_to_neighbours_A": {"Mo": [2.12, 2.15, 2.2, 2.22, 2.32, 2.41]}, "guest_Voronoi_volume_A3": 12.4, "largest_move_of_the_host_A": 0.26, "guest_Bader_charge_e": -1.41, "segregation_energy_eV": -0.76}}, {"form": "interstitial, 3.0 Å from the plane", "such_places_per_nm2": 6.91, "r²SCAN": {"nearest_site_of_the_clean_cell_A": 1.56, "guest_to_neighbours_A": {"Mo": [1.98, 1.98, 2.16, 2.18, 2.23, 2.25]}, "guest_Voronoi_volume_A3": 9.6, "largest_move_of_the_host_A": 0.43, "guest_Bader_charge_e": -1.53, "segregation_energy_eV": -0.55}}, {"form": "in place of Mo, 2.3 Å from the plane (the tightest site)", "such_places_per_nm2": 6.91, "r²SCAN": {"site_without_the_guest": {"neighbours": "8 Mo at a mean 2.71 Å", "Voronoi_volume_A3": 15.4}, "guest_off_that_site_A": 0.97, "guest_to_neighbours_A": {"Mo": [2.09, 2.17, 2.21, 2.23, 2.24, 2.25]}, "guest_Voronoi_volume_A3": 11.3, "largest_move_of_the_host_A": 0.82, "guest_Bader_charge_e": -1.49, "segregation_energy_eV": -0.52}}, {"form": "interstitial, 3.2 Å from the plane", "such_places_per_nm2": 6.91, "r²SCAN": {"nearest_site_of_the_clean_cell_A": 1.45, "guest_to_neighbours_A": {"Mo": [1.96, 1.96, 2.13, 2.19, 2.19, 2.26]}, "guest_Voronoi_volume_A3": 9.5, "largest_move_of_the_host_A": 0.52, "guest_Bader_charge_e": -1.55, "segregation_energy_eV": -0.34}}, {"form": "interstitial, 2.7 Å from the plane", "such_places_per_nm2": 6.91, "r²SCAN": {"nearest_site_of_the_clean_cell_A": 1.29, "guest_to_neighbours_A": {"Mo": [1.97, 1.98, 2.14, 2.14, 2.2, 2.24]}, "guest_Voronoi_volume_A3": 9.4, "largest_move_of_the_host_A": 0.69, "guest_Bader_charge_e": -1.55, "segregation_energy_eV": -0.28}}], "lowest_form": {"segregation_energy_eV": {"r²SCAN": -2.28, "PBEsol": -2.22, "RPBE": -2.02}, "agreement": "The methods agree on the sign. In r²SCAN, PBEsol and RPBE the boundary binds the guest. They span 0.26 eV, or 11% of the largest."}, "cohesion": {"method": "The cell is parted at the weakest cut that was found for the clean boundary (others may be as weak) by 13 Å of vacuum, with a dipole correction, and relaxed. The change in the work of separation is the guest's energy on the faces less that in its lowest form at the boundary (Rice and Wang's measure), so a positive one strengthens it and a negative one embrittles it. This is ideal brittle parting, with no plasticity, and it matters only as far as the guest gathers there. r²SCAN relaxed 4 of the potential's forms on the faces.", "lab_check": "This sort passed its lab check, of the sign of a guest's effect on cohesion in metals. Most of those measurements are loose, and the size of the change is unchecked.", "with_the_guest_in_its_lowest_form_on_or_just_under_either_face": {"form": "added, 0.2 Å beneath the outermost plane of a face", "r²SCAN": {"guest_to_neighbours_A": {"Mo": [2.16, 2.16, 2.17, 2.18, 2.21]}, "largest_move_of_the_host_A": 0.25, "guest_Bader_charge_e": -1.4, "change_in_work_function_eV": 0.06, "segregation_energy_eV": -2.59}, "change_in_work_of_separation_eV_per_guest": {"r²SCAN": -0.31, "PBEsol": -0.26, "RPBE": -0.33}, "at_this_coverage": {"r²SCAN": {"J_m2": -0.06, "percent_of_the_clean_work": -1.3}}, "agreement": "The methods agree on the sign. In r²SCAN, PBEsol and RPBE it lowers the work of separation of the boundary. They span 0.07 eV, or 21% of the largest."}, "with_the_guest_left_where_that_cut_finds_it": "the same form"}, "structure": {"about": "The lowest form at the boundary, relaxed in r²SCAN, in Å, from the guest outwards. The boundary is normal to z.", "cell": [[9.452, 0.0, 0.0], [4.726, 9.186, 0.0], [0.0, 0.0, 26.369]], "atoms": "C 0.00 0.00 0.00; Mo -1.11 1.11 1.43; Mo 1.09 1.16 -1.45; Mo 1.54 -1.51 -0.03; Mo -1.61 -1.48 -0.01; Mo -0.27 -1.03 -2.11; Mo 0.22 -1.14 2.07; Mo 2.02 1.07 1.30; Mo -2.04 1.14 -1.35; Mo 0.56 3.28 1.07; Mo -0.57 3.34 -1.10; Mo -0.05 -3.67 -0.05; Mo 2.88 -1.01 -2.11; Mo -2.93 -1.14 2.09; Mo 0.38 1.56 3.61; Mo -0.41 1.69 -3.65; Mo 3.36 -1.14 2.07; Mo -3.42 -1.01 -2.08; Mo 1.26 -3.19 -2.53; Mo -2.61 3.25 1.07; Mo -1.31 -3.30 2.48; Mo 2.59 3.32 -1.09; Mo -1.25 -0.59 4.17; Mo 1.21 -0.45 -4.20; Mo -1.89 -3.19 -2.53; Mo 1.84 -3.30 2.48; Mo 4.20 1.16 -1.38; Mo 1.90 -0.59 4.15; Mo -1.94 -0.45 -4.18; Mo -2.79 1.55 3.63; Mo -3.21 -3.62 -0.06; Mo 2.76 1.69 -3.66; Mo -4.77 -1.39 -0.01; Mo 3.69 3.21 1.07; Mo -1.19 3.77 3.12; Mo 1.16 3.90 -3.14; Mo 3.52 1.54 3.59; Mo 1.97 3.75 3.12; Mo -3.55 1.68 -3.63; Mo -1.99 3.88 -3.13; Mo -0.37 -2.61 -4.73; Mo 0.33 -2.76 4.69; Mo 5.25 1.08 1.31; Mo 4.36 -0.44 -4.19; Mo 2.78 -2.62 -4.73; Mo -4.47 -3.30 2.48; Mo -4.40 -0.59 4.16; Mo -2.82 -2.77 4.69; Mo -1.22 2.09 5.77; Mo 0.35 -0.07 6.32; Mo 1.19 2.27 -5.80; Mo -0.38 0.11 -6.35; Mo 1.93 2.09 5.77; Mo -3.52 -2.61 -4.73; Mo -5.03 -3.18 -2.53; Mo -1.97 2.27 -5.80; Mo 4.31 3.89 -3.13; Mo 5.75 3.28 -1.10; Mo 0.35 4.26 5.23; Mo -0.39 4.42 -5.27; Mo -2.80 -0.08 6.32; Mo 2.77 0.11 -6.36; Mo 5.12 3.76 3.11; Mo 3.50 -0.07 6.32; Mo -3.53 0.11 -6.35; Mo 1.19 -2.06 -6.88; Mo -1.22 -2.24 6.84; Mo -6.35 -3.65 -0.11; Mo 2.76 4.42 -5.27; Mo -1.96 -2.05 -6.88; Mo 1.92 -2.23 6.84; Mo 4.34 2.27 -5.80; Mo 3.50 4.26 5.23; Mo 5.08 2.09 5.77; Mo -5.97 -2.76 4.69; Mo 0.36 2.62 7.92; Mo -4.38 -2.23 6.84; Mo -0.40 2.83 -7.97; Mo -0.40 -4.20 -7.44; Mo -1.22 0.46 8.48; Mo 1.20 0.69 -8.49; Mo 0.36 -4.40 7.39; Mo 1.93 0.45 8.48; Mo -1.95 0.68 -8.49; Mo -2.79 2.62 7.92; Mo -5.11 -2.05 -6.88; Mo 2.75 2.83 -7.97; Mo -2.79 -4.40 7.39; Mo 3.51 2.62 7.92; Mo 5.91 4.42 -5.27; Mo -0.37 -1.51 -9.03; Mo 0.36 -1.71 9.01; Mo -3.55 -4.20 -7.43; Mo 6.65 4.26 5.24; Mo -4.37 0.46 8.48; Mo 2.78 -1.51 -9.03; Mo 4.35 0.69 -8.49; Mo -2.79 -1.71 9.01; Mo -3.53 -1.51 -9.03; Mo 3.51 -1.71 9.01; Mo 5.90 2.83 -7.97; Mo 1.11 -3.63 -9.63; Mo -1.18 -3.86 9.53; Mo -5.94 -4.40 7.39; Mo 1.97 -3.86 9.54; Mo -2.04 -3.63 -9.63; Mo -1.18 3.12 10.06; Mo 1.10 3.37 -10.08; Mo 1.97 3.12 10.06; Mo 0.31 1.00 10.67; Mo -0.30 1.23 -10.72; Mo -2.05 3.36 -10.08; Mo -6.70 -4.20 -7.43; Mo -2.85 1.00 10.67; Mo 2.85 1.23 -10.72; Mo -4.33 -3.86 9.53; Mo 1.31 -0.91 -11.06; Mo -1.84 -0.91 -11.06; Mo 3.46 1.00 10.67; Mo -1.27 -1.20 11.13; Mo -3.46 1.23 -10.72; Mo 1.88 -1.20 11.13; Mo 4.25 3.37 -10.09; Mo -5.19 -3.63 -9.63; Mo 5.13 3.12 10.06; Mo -4.42 -1.20 11.13; Mo -4.99 -0.91 -11.06; Mo 0.48 -3.36 11.76; Mo -0.72 -3.15 -12.02; Mo -2.67 -3.36 11.76; Mo 2.43 -3.15 -12.02; Mo 0.53 3.68 12.10; Mo -0.67 3.84 -12.14; Mo -2.63 3.68 12.10; Mo 2.48 3.84 -12.14; Mo -3.87 -3.15 -12.02; Mo 3.68 3.68 12.10; Mo 0.12 -0.76 13.18; Mo -1.51 1.45 13.06; Mo 1.64 1.45 13.06; Mo -5.82 -3.36 11.76; Mo -3.03 -0.76 13.18; Mo 3.27 -0.76 13.18; Mo 5.63 3.84 -12.14; Mo 4.79 1.45 13.06"}, "run_times": ["relaxations with the learned potential PET-MAD, which propose the guest's sites, 3 runs (128 to 144 atoms): 76 to 658 s each on 16 vCPUs (AMD EPYC).", "r²SCAN relaxation, 36 runs (128 to 145 atoms): 161 to 1,462 s each on 8 vCPUs (AMD EPYC, Intel Xeon).", "r²SCAN single point, with a search for lower electronic states, in the DFT code, 2 runs (128 to 144 atoms): 340 to 1,396 s each on 16 vCPUs (AMD EPYC).", "r²SCAN single point, with a search for lower electronic states, in the DFT code, 19 runs (129 to 145 atoms): 35 to 78 s each on one H200.", "r²SCAN single point, with a search for lower electronic states, in the DFT code (128 atoms): 37 s on one H100.", "PBEsol stresses of the perfect crystal, for its lattice, in the DFT code (1 atoms): 5 s on 16 vCPUs (AMD EPYC).", "PBEsol single point, with a search for lower electronic states, in the DFT code (129 atoms): 225 s on 16 vCPUs (AMD EPYC).", "PBEsol single point, with a search for lower electronic states, in the DFT code, 5 runs (128 to 145 atoms): 23 to 44 s each on one H200.", "RPBE stresses of the perfect crystal, for its lattice, in the DFT code (1 atoms): 4 s on 16 vCPUs (AMD EPYC).", "RPBE single point, with a search for lower electronic states, in the DFT code (129 atoms): 192 s on 16 vCPUs (AMD EPYC).", "RPBE single point, with a search for lower electronic states, in the DFT code, 5 runs (128 to 145 atoms): 22 to 36 s each on one H200.", "r²SCAN relaxation, in which at least one calculation stopped for want of memory: 581 s on 8 vCPUs (AMD EPYC).", "r²SCAN relaxation, 6 runs (144 to 145 atoms): 19 to 26 s each on one H200."]}